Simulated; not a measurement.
{"film": "amorphous In–Ga–Zn oxide (In:Ga:Zn = 2:3:1)", "defect": "one F in place of an O", "series": "F atoms in place of O in amorphous In–Ga–Zn oxide (In:Ga:Zn = 2:3:1), from site to site", "method": "Plane-wave PAW DFT in our DFT code, at the one k-point (¼, ¼, ¼) and at the film's own fixed lattice. r²SCAN found the structures, with the middle of a smooth cutoff at 330 eV in the searches and then at 540 eV. HSE06, DD-PBE0 and HISS are single points at those structures, at 510 eV. DD-PBE0 has 1/ε∞ = 0.282 of exact exchange, by the film's calculated ε∞, and HISS is a double range-separated hybrid. An even number of electrons was relaxed without spin, and then tested for a lower magnetic state in r²SCAN, but not in the hybrids. \"HSE06, relaxed\" is no single point, but has each structure converged again in HSE06. At each charge DFT relaxed starting structures about the site. Where a first round of those gave a form of the wanted sort, with an even number of electrons, a learned potential proposed more. The lowest form of that sort was taken, which needn't be the lowest in the cell. Where hops were searched, it then settled, step by step, into any lower minimum that it reaches with its charge kept, either over less than 0.2 eV or, if that minimum is no hop away, by a way no higher than its lowest hop. The film wasn't annealed about it. At +1 it's the ion F⁻ at the chosen O's site, or within 2.5 Å of it. At −1, r²SCAN searched for a form that traps two further electrons on metals, of which one lies within 4.2 Å of that site or of the ion. Where there is none, or the level (+1/−1) lies over the conduction edge, it's a shallow donor as far as this search shows, and any such trap is at most metastable. Its starts had the ion at or beside its site, so that form and level are for an ion that has had no time to diffuse away. Parting into a neutral vacancy and a distant ion is often lower, and is estimated apart, where both were calculated. That adds the vacancy's formation energy to that of the added ion that is its cell's lowest in r²SCAN, with no interaction or barrier. Charge 0 wasn't searched, since all three traps of one electron that we tested gave it to the band in a larger cell. A hop moves the defect by over 1.5 Å, or changes which anions are bonded to each other. It keeps its charge all the way, and in r²SCAN has a barrier back of at least 0.15 eV. Ways on which the charge leaves for a band weren't aimed at, and don't count. A move of under 2.5 Å counts only if the ion both loses a metal and gains one. Changing places with an O was hardly searched. A hop may only cross the void that it's in, and leaving that can take several times as much, so the lowest doesn't show how mobile it is. Its hops were aimed at places between the film's atoms. Most leave its own site vacant, though an O may move in. Those by way of a second vacancy, which may be far lower, weren't searched. A hop's barrier is r²SCAN's highest saddle over the start, with no zero-point energy or correction for images. Where it has several, those within 0.1 eV of that one were tested too, and some lower ones, as where its prefactor is large. Its rate adds the waiting time over any of them that lengthens the wait by a quarter or more in some method. An untested one may still be the slowest. A rate is along that one way, and counts no time in any minimum but the start. A hop's end may fall further. A single hop may be undone, so these aren't the activation energies of diffusion. Climbing-image nudged elastic bands (NEBs) ran towards the likeliest neighbouring minima. A saddle was sought at each hump, and any that converged was relaxed down both sides, until saddles, or NEBs with no hump, joined the two ends, or a few rounds had run. The lowest hops found are given, with each sort of end in turn. Rates are from harmonic transition-state theory with quantum modes and no thermal expansion, times Skodje and Truhlar's tunnelling factor for a parabolic barrier. A prefactor is one saddle's rate divided by exp(−barrier/kT), so it includes the zero-point energy, which the barrier leaves out. Every method's rate has r²SCAN's prefactor, in which any other mode within 15 cm⁻¹ of zero counts as 15. The modes are the whole cell's, at the lower cutoff. Structures and charges are r²SCAN's. A way that was still unjoined after a few rounds of NEBs was dropped, unless those put it under every joined hop, in which case more were run. In, Ga and Zn count as bonded to O, F or N within 2.65, 2.35 and 2.5 Å, and to Cl within 0.35 more. Two anions are bonded within 2.1 Å, or 2.3 with Cl. A metal's count of O leaves out an added O₂. Its bond to O is broken or made if it passes that length by 0.15 Å on both sides.", "film's_making": "The film is modelled by 8 cubic, periodic and stoichiometric cells of 174 atoms, with no surface and no hydrogen of their own. A learned potential cooled each from a melt, at 10 K/ps from 1,900 to 700 K, at no pressure. r²SCAN relaxed the cells to zero pressure, though a cube keeps a shear stress of about 1 GPa, and aged them: it put a vacancy (neutral, and +2) or a proton at each O, or a hydride beside each metal atom, relaxed, undid that and relaxed again, and kept any form that was over 0.04 eV lower with no O–O or metal–metal bond. A wider search can still find lower ones. A sputtered or ALD film isn't made so, and its structure may differ.", "known_errors": "At 14 sites of seven such defects in two compositions, r²SCAN's search was repeated with about twice the starts and paths. Two, of F and Cl in an O's place, found lower starts and hadn't ended. Of the others' 14 lowest barriers, eight stayed within 0.05 eV, and six fell, by 3 to 23%, so a lower hop is often missed. Converged again in cells four times as large, in r²SCAN at the lower cutoff, 13 barriers moved by 0.06 eV (root mean square; 4% of their mean), and one of them by about 20%. Another, which moves 26 atoms, didn't converge there. At the same structures, 94 r²SCAN barriers, none of them O₂'s, differed in VASP by 0.05 eV (root mean square; 4% of their mean), and the oxide ion's by 9%. Against the RPA at the same structures, 131 barriers of F, Cl, N₂ and the oxide ion differed by 8% in r²SCAN, 4% in HSE06, 5% in DD-PBE0 and 14% in HISS (root mean squares, over their mean of 1.3 eV). These defects' prefactors weren't tested, and nor was the harmonic approximation.", "lab_check": "We know of no measured barrier or rate that is surely this defect's, so these values are unchecked.", "cell": {"atoms": "In24 Ga36 Zn12 O102", "side_Å": 13.13, "film's_density_g/cm³": 5.81}, "site": "cell 6, site 103 (InGa2), an O that was chosen at random, apart from its cell's others, though its defect then led to a lower form of the cell", "charges": [{"charge": "+1", "start": {"it_is": "a fluoride ion", "its_anions": [{"atom": "F", "its_metals_(and_how_many_O_each_has)": "Ga at 1.89 Å (3 O), In at 2.22 Å (4 O)", "Bader_charge_e": -0.8}]}, "search": "18 relaxations at neighbouring places, 15 NEBs and 15 saddles, some of which may be the same", "hops": [{"hop": "F moves to another place", "its_move_Å": 1.61, "its_metals": {"kept": "In", "lost": "Ga", "gained": "Ga"}, "from_its_site_at_the_start_and_the_end_Å": [0.4, 1.9], "an_O_ends_within_1_Å_of_where_it_was": true, "saddles_on_the_way": 2, "film's_change": {"furthest_move": "O by 2.75 Å", "move_over_0.5_Å": "6 O, 1 F, 2 In, 1 Zn and 1 Ga", "bonds_broken": "4 In–O, 1 Ga–O and 3 Zn–O", "bonds_made": "3 In–O, 3 Ga–O and 2 Zn–O"}, "saddle": {"its_unstable_mode_moves_most": "O", "its_anions": [{"atom": "F", "its_metals_(and_how_many_O_each_has)": "In at 2.09 Å (4 O)", "Bader_charge_e": -0.8}], "moving_O's_metals": "Ga at 1.92 Å (5 O), Ga at 1.93 Å (4 O), In at 2.05 Å (5 O)", "atoms_within_3.5_Å_of_the_moving_O_xyz": "O 0.00 0.00 0.00; Ga -1.83 -0.55 0.13; Ga 0.36 -1.02 -1.60; In 1.17 1.48 0.80; O -1.02 -2.07 -0.76; O -2.32 0.80 1.34; O -2.40 0.33 -1.46; O 2.04 -1.53 -1.26; Ga -0.77 1.64 -2.24; Zn 0.30 -2.85 0.50; O -1.18 2.62 -0.74; O 0.17 0.19 -2.96; O 2.76 1.34 -0.57; O 2.36 0.24 2.04; Ga -1.28 1.00 2.83; O 0.05 2.19 2.43; Ga 1.35 -0.97 3.05", "imaginary_wavenumber_cm⁻¹": 37}, "end": {"it_is": "a fluoride ion", "its_anions": [{"atom": "F", "its_metals_(and_how_many_O_each_has)": "In at 2.09 Å (4 O), Ga at 2.25 Å (4 O)", "Bader_charge_e": -0.8}]}, "end_over_the_start_eV": {"r²SCAN": 1.28, "HSE06": 1.22, "DD-PBE0": 1.21, "HISS": 1.2, "HSE06, relaxed": 1.21}, "barrier_eV": {"r²SCAN": 1.59, "HSE06": 1.51, "DD-PBE0": 1.49, "HISS": 1.44}, "barrier's_range_across_methods": {"eV": 0.15, "percent_of_their_mean": 10}, "zero-point_change_eV": 0.05, "rates": {"100 °C": {"prefactor_THz": 1.6, "log10_of_the_rate_per_second": {"r²SCAN": -9.3, "HSE06": -8.1, "DD-PBE0": -8.0, "HISS": -7.3}, "range_in_decades": 2.0}, "250 °C": {"prefactor_THz": 2.0, "log10_of_the_rate_per_second": {"r²SCAN": -3.0, "HSE06": -2.2, "DD-PBE0": -2.1, "HISS": -1.6}, "range_in_decades": 1.4}, "400 °C": {"prefactor_THz": 2.3, "log10_of_the_rate_per_second": {"r²SCAN": 0.5, "HSE06": 1.1, "DD-PBE0": 1.2, "HISS": 1.6}, "range_in_decades": 1.1}}, "notes": ["At the saddle, a run in relaxed HSE06 failed."]}], "barriers_of_the_other_hops_that_were_found,_in_r²SCAN_at_the_lower_cutoff_eV": [1.99, 2.65, 3.37, 3.6], "notes": ["r²SCAN's search also met a minimum 0.32 eV under the start, with the defect 3.1 Å away and 7 of the atoms moved by over 0.5 Å."]}], "note_on_the_runs": "A run of rough relaxations has up to four, with the time of all and the steps of the longest.", "run_times": ["rough r²SCAN relaxations of a search, in our DFT code, 10 runs (174 atoms): 546 to 903 s each on 4 vCPUs (AMD EPYC, AMD EPYC 9755, Intel Xeon).", "rough r²SCAN bands, with their saddles and descents, in our DFT code, 33 runs (174 atoms): 196 to 5,182 s each on 4 vCPUs (AMD EPYC, AMD EPYC 9755, Intel Xeon).", "r²SCAN saddle search and single point, in our DFT code (174 atoms): 518 s on 8 vCPUs (Intel Xeon).", "single points in HSE06, DD-PBE0, HISS, with the search for lower states, in our DFT code, 2 runs (174 atoms): 47 to 55 s each on one H100.", "r²SCAN relaxation and single point, in our DFT code (174 atoms): 176 s on 8 vCPUs (Intel Xeon).", "HSE06 relaxation and single point, in our DFT code (174 atoms): 30 s on one H100.", "the whole cell's rough r²SCAN force constants, by finite differences, in our DFT code, 2 runs (174 atoms): 226 to 251 s each on one H100."]}